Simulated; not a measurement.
{"series": "Thermal ALD from Ru(acac)2(CO)2 and O3", "what_changes": "the film or its face", "about": "These values are gathered from the members' own records, and the series may have further members that aren't given here. A pair of members is compared in the methods that have both. The methods disagree on it if two put it in opposite orders, each by more than any stated margin, and it's otherwise too close to tell if one is within that margin. Signs are counted likewise. A percentage is null where the mean size is within the margin. Agreement between methods doesn't show that they're right.", "quantities": [{"quantity": "the lowest temperature at which the film grows, limited or not, in K", "methods_and_checks": ["Our own mean-field simulations of thermal ALD on one face of the film, every 25 °C from 50 to 650 °C, with rate constants from plane-wave DFT: rev-vdW-DF2's structures and vibrations, and each functional's single points. Doses are 10 Pa of the precursor for 2 s and 100 Pa of each co-reactant for 10 s. optB88-vdW is close kin to rev-vdW-DF2, and RPBE has no dispersion, which can give a molecule a false barrier to landing. The model has only the film's own surface and buries free carbon only where a quantity says so, so it can miss the decomposition that ends a real window. It assumes that by-products never return, so that an uphill cycle can run, that a dose of Si or B limits itself, and that just one layer of a compound film can react in a cycle, and mixes freely. It also assumes that H and a co-reactant's own species don't crowd the precursor's, though in DFT's layers they do. Many windows rest on that, so a note gives rev-vdW-DF2's value with shared crowding where it differs. Each cycle has its own list of steps, whose choice can change a carbon-bearing precursor's growth hundreds of times, and decide whether there is any. A full layer can jam, since a step's products need their whole size in it, which can give a false lack of growth. Growth can be very sensitive to those sizes: making one residue 7% smaller cut one cycle's a hundredfold, and giving fragments that differ only in H their own sizes, in place of one, moved some onsets by over 200 K, in several functionals alike. Growth counts as the film's where it's near its composition, the precursor doesn't go on depositing with its residues, and no one foreign solid stays favoured, with over one atom a nm² of its foreign elements on the face, through all the doses (in unlimited growth, the precursor's) of the last cycle, or of most of the last ones where they swing. One usually is after some dose, so a real film may be impure. Growth doesn't count as self-limited where a longer dose of the precursor, or of a co-reactant with Al or Zn, was found to raise the deposit steeply, to several layers. All four functionals put every checked deposition from a halide, a carbonyl or RuO4 too far uphill, by about half of its enthalpy's mean size, so a lack of growth, or etching, may be false even where they agree. This model missed our pass mark against published processes (70% of each outcome right, and temperatures within 50 K, better than guessing their median and 75% in order). So did an earlier version, whose cases guided its changes. It ran at its own doses, on flat faces, and is fitted to no case, but wasn't built blind to any. Growth counted, self-limited or not, at any temperature that the paper tried, unless one foreign solid stayed favoured. The figures are rev-vdW-DF2's. Its new cases are too few for a pass. Of 6 processes that grew the metal, it grew it in 3, but all of those are just old cases with one more dose. In 6 that grew an oxide or a nitride, it grew no metal, but nothing else either. For 7 precursors, its temperatures of decomposition were a mean 219 K from the published ones (42% of the absolute temperature; +162 K with its sign), or 120 K (23%; +40 K) if their carbon can become graphite, against 85 K for guessing their median. Many of the published ones are only upper bounds, and one is disputed. On the old cases, which are no test of the changes, it grew the metal in 19 of the 24 that did (RPBE in 4, and rev-vdW-DF2 in 2 if every adsorbate crowds every other), and wrongly in 3 of the 11 that didn't. It was off by 78 K (16%; +58 K) in 18 lowest reported temperatures of growth, against 47 K for guessing, and by 267 K (50%; +255 K) in 8 of decomposition, or 126 K (24%; +37 K) with graphite, against 86 K. Temperatures outside 50 to 650 °C count as those ends, and without graphite 9 of the 15 precursors didn't decompose below 650 °C. Most of the processes that grew the metal burn the ligands of Ru, Rh or Ir, and none confirms the model's growth from a chloride, or of a silicide or an aluminide. The model also missed our pass mark on published processes for Co, Cu, Ni, Pt, W and four nitrides, with no silicide or aluminide among them. They were listed beforehand, but the model was then changed after runs on closely related cycles, and a few weren't calculated. In rev-vdW-DF2 it grew the metal in 13 of 15 that did (7 if every adsorbate crowds every other, and 4 in RPBE), though two of those were only a Cu precursor's own decomposition. The count stayed at 13 until more of nitrogen's steps were added, which made it 14, but that came after these results had been seen, so the gain is no test. It grew the metal in just 2 of 12 more that had been set aside as poorer tests. It grew a conducting nitride in 2 of 10 that did, and only from 450 °C. Of 28 that gave an oxide, another nitride or nothing, it wrongly grew the conductor in 11 (4 with that crowding), and nothing in 14. With O₂ or O₃ as the only co-reactant, all 12 processes of Co, Cu, Ni and W really gave oxides, but it gave the metal in 7. It was off by a mean 122 K (23% of the absolute temperature; +89 K with its sign) in 11 lowest reported temperatures of growth, most of all on the nitrides, against 79 K for guessing their median. In 11 temperatures of decomposition, many only bounds and none on Cu or Ni, it was off by 264 K (51%; +264 K), or 135 K (26%; +84 K) with graphite, against 66 K. Those figures count as 650 °C the 2 that didn't grow below that, and the 7 that didn't decompose (1 with graphite)."], "members": [{"member": "Ru(0001)", "note": "None up to 923 K in RPBE. With shared crowding, none. The cycles already deposit from 398 K in r²SCAN+rVV10 (solid RuO2), and only the favouring of that solid keeps this from counting. How much of it would form wasn't calculated. At 250 °C rev-vdW-DF2 favours solid C after Ru(acac)2(CO)2, by 0.85 eV an atom; and RuO2 after O3, by 0.84 eV an atom. The model keeps such atoms on top, for another dose to remove, so a real film may be less pure, or that solid. The precursor's carbon has no sink in the model's main runs, so any that stays shuts the face, and limits the growth by assumption. A lack of deposition by the precursor alone, or a window's upper end, is therefore no sign that it's stable. In the other limit, if its carbon can also become graphite with no barrier, which may be too easy, the precursor alone first goes on depositing at 175 °C in rev-vdW-DF2. Only bare C atoms and chains become graphite, so any other fragments can jam the face, and delay that by over 100 K. Up to 400 °C the film is etched as RuO4 in only some functionals (350 to 400 °C in RPBE), so that may be their error.", "rev-vdW-DF2": 373.0, "r²SCAN+rVV10": 423.0, "optB88-vdW": 423.0}, {"member": "Ru(10-11)", "note": "None up to 923 K in RPBE. With shared crowding, none. At 275 °C rev-vdW-DF2 favours solid C after Ru(acac)2(CO)2, by 0.64 eV an atom; and RuO2 after O3, by 0.73 eV an atom. The model keeps such atoms on top, for another dose to remove, so a real film may be less pure, or that solid. As the precursor lands, a ligand already lets go of much of its hold on the metal, so its binding includes that, and its first barriers aren't those of the whole molecule. Whether a search finds such a form is partly chance, and can make similar precursors' binding differ by over 2 eV. The precursor's carbon has no sink in the model's main runs, so any that stays shuts the face, and limits the growth by assumption. A lack of deposition by the precursor alone, or a window's upper end, is therefore no sign that it's stable. In the other limit, if its carbon can also become graphite with no barrier, which may be too easy, the precursor alone first goes on depositing at 150 °C in rev-vdW-DF2. Only bare C atoms and chains become graphite, so any other fragments can jam the face, and delay that by over 100 K. RuO3 leaves as fast as its vapour pressure in the model allows at 650 °C in r²SCAN+rVV10. That rate is an upper bound, and the pressure can be several powers of ten off, so any etching, onset or end of growth there is unsure. Up to 400 °C the film is etched as RuO4 in only some functionals (325 to 400 °C in RPBE), so that may be their error. Near or below the simulated amounts of O*, DFT's layers rebuild the face or react, so their saturation is unsure, and a real face may go on reacting.", "rev-vdW-DF2": 423.0, "r²SCAN+rVV10": 423.0, "optB88-vdW": 423.0}, {"member": "Ru(10-15)", "note": "With shared crowding, none. At 325 °C rev-vdW-DF2 favours solid C after Ru(acac)2(CO)2, by 0.51 eV an atom; and RuO2 after O3, by 0.66 eV an atom. The model keeps such atoms on top, for another dose to remove, so a real film may be less pure, or that solid. In the model all sites are alike, and each fragment and top has the best place that was found, so on this face every site can act as the step's edge, and the terraces have no paths of their own. The precursor's carbon has no sink in the model's main runs, so any that stays shuts the face, and limits the growth by assumption. A lack of deposition by the precursor alone, or a window's upper end, is therefore no sign that it's stable. In the other limit, if its carbon can also become graphite with no barrier, which may be too easy, the precursor alone first goes on depositing at 250 °C in rev-vdW-DF2. Only bare C atoms and chains become graphite, so any other fragments can jam the face, and delay that by over 100 K. RuO2 or RuO3 leaves as fast as its vapour pressure in the model allows at 550 to 650 °C in rev-vdW-DF2; 600 to 650 °C in r²SCAN+rVV10; 525 to 650 °C in optB88-vdW; 400 to 600 °C in RPBE. That rate is an upper bound, and the pressure can be several powers of ten off, so any etching, onset or end of growth there is unsure. Up to 400 °C the film is etched as RuO4 in only some functionals (250 to 400 °C in RPBE), so that may be their error. Near or below the simulated amounts of O*, DFT's layers rebuild the face or react, so their saturation is unsure, and a real face may go on reacting.", "rev-vdW-DF2": 498.0, "r²SCAN+rVV10": 448.0, "optB88-vdW": 498.0, "RPBE": 448.0}], "agreement": {"margin": 25.0, "all methods but RPBE": {"on_each_member's_sign": {"agree": 3, "disagree": 0}, "on_each_pair's_order": {"agree": 0, "disagree": 0, "too_close_to_tell": 3}}, "all methods": {"on_each_member's_sign": {"agree": 3, "disagree": 0}, "on_each_pair's_order": {"agree": 0, "disagree": 0, "too_close_to_tell": 3}}, "r²SCAN+rVV10 against rev-vdW-DF2": {"on_each_member's_sign": {"agree": 3, "disagree": 0}, "on_each_pair's_order": {"agree": 0, "disagree": 0, "too_close_to_tell": 3}, "mean_difference": 0.0, "mean_absolute_difference_as_percent_of_the_mean_size": 7.7, "mean_absolute_difference_in_changes_between_members_as_percent_of_their_mean_size": 80.0}, "optB88-vdW against rev-vdW-DF2": {"on_each_member's_sign": {"agree": 3, "disagree": 0}, "on_each_pair's_order": {"agree": 2, "disagree": 0, "too_close_to_tell": 1}, "mean_difference": 16.7, "mean_absolute_difference_as_percent_of_the_mean_size": 3.9, "mean_absolute_difference_in_changes_between_members_as_percent_of_their_mean_size": 40.0}}}, {"quantity": "the lowest temperature at which one dose of the precursor by itself leaves a C atom a nm² in broken ligands, in K", "methods_and_checks": ["Our own mean-field simulations of thermal ALD on one face of the film, every 25 °C from 50 to 650 °C, with rate constants from plane-wave DFT: rev-vdW-DF2's structures and vibrations, and each functional's single points. Doses are 10 Pa of the precursor for 2 s and 100 Pa of each co-reactant for 10 s. optB88-vdW is close kin to rev-vdW-DF2, and RPBE has no dispersion, which can give a molecule a false barrier to landing. The model has only the film's own surface and buries free carbon only where a quantity says so, so it can miss the decomposition that ends a real window. It assumes that by-products never return, so that an uphill cycle can run, that a dose of Si or B limits itself, and that just one layer of a compound film can react in a cycle, and mixes freely. It also assumes that H and a co-reactant's own species don't crowd the precursor's, though in DFT's layers they do. Many windows rest on that, so a note gives rev-vdW-DF2's value with shared crowding where it differs. Each cycle has its own list of steps, whose choice can change a carbon-bearing precursor's growth hundreds of times, and decide whether there is any. A full layer can jam, since a step's products need their whole size in it, which can give a false lack of growth. Growth can be very sensitive to those sizes: making one residue 7% smaller cut one cycle's a hundredfold, and giving fragments that differ only in H their own sizes, in place of one, moved some onsets by over 200 K, in several functionals alike. Growth counts as the film's where it's near its composition, the precursor doesn't go on depositing with its residues, and no one foreign solid stays favoured, with over one atom a nm² of its foreign elements on the face, through all the doses (in unlimited growth, the precursor's) of the last cycle, or of most of the last ones where they swing. One usually is after some dose, so a real film may be impure. Growth doesn't count as self-limited where a longer dose of the precursor, or of a co-reactant with Al or Zn, was found to raise the deposit steeply, to several layers. All four functionals put every checked deposition from a halide, a carbonyl or RuO4 too far uphill, by about half of its enthalpy's mean size, so a lack of growth, or etching, may be false even where they agree. This model missed our pass mark against published processes (70% of each outcome right, and temperatures within 50 K, better than guessing their median and 75% in order). So did an earlier version, whose cases guided its changes. It ran at its own doses, on flat faces, and is fitted to no case, but wasn't built blind to any. Growth counted, self-limited or not, at any temperature that the paper tried, unless one foreign solid stayed favoured. The figures are rev-vdW-DF2's. Its new cases are too few for a pass. Of 6 processes that grew the metal, it grew it in 3, but all of those are just old cases with one more dose. In 6 that grew an oxide or a nitride, it grew no metal, but nothing else either. For 7 precursors, its temperatures of decomposition were a mean 219 K from the published ones (42% of the absolute temperature; +162 K with its sign), or 120 K (23%; +40 K) if their carbon can become graphite, against 85 K for guessing their median. Many of the published ones are only upper bounds, and one is disputed. On the old cases, which are no test of the changes, it grew the metal in 19 of the 24 that did (RPBE in 4, and rev-vdW-DF2 in 2 if every adsorbate crowds every other), and wrongly in 3 of the 11 that didn't. It was off by 78 K (16%; +58 K) in 18 lowest reported temperatures of growth, against 47 K for guessing, and by 267 K (50%; +255 K) in 8 of decomposition, or 126 K (24%; +37 K) with graphite, against 86 K. Temperatures outside 50 to 650 °C count as those ends, and without graphite 9 of the 15 precursors didn't decompose below 650 °C. Most of the processes that grew the metal burn the ligands of Ru, Rh or Ir, and none confirms the model's growth from a chloride, or of a silicide or an aluminide. The model also missed our pass mark on published processes for Co, Cu, Ni, Pt, W and four nitrides, with no silicide or aluminide among them. They were listed beforehand, but the model was then changed after runs on closely related cycles, and a few weren't calculated. In rev-vdW-DF2 it grew the metal in 13 of 15 that did (7 if every adsorbate crowds every other, and 4 in RPBE), though two of those were only a Cu precursor's own decomposition. The count stayed at 13 until more of nitrogen's steps were added, which made it 14, but that came after these results had been seen, so the gain is no test. It grew the metal in just 2 of 12 more that had been set aside as poorer tests. It grew a conducting nitride in 2 of 10 that did, and only from 450 °C. Of 28 that gave an oxide, another nitride or nothing, it wrongly grew the conductor in 11 (4 with that crowding), and nothing in 14. With O₂ or O₃ as the only co-reactant, all 12 processes of Co, Cu, Ni and W really gave oxides, but it gave the metal in 7. It was off by a mean 122 K (23% of the absolute temperature; +89 K with its sign) in 11 lowest reported temperatures of growth, most of all on the nitrides, against 79 K for guessing their median. In 11 temperatures of decomposition, many only bounds and none on Cu or Ni, it was off by 264 K (51%; +264 K), or 135 K (26%; +84 K) with graphite, against 66 K. Those figures count as 650 °C the 2 that didn't grow below that, and the 7 that didn't decompose (1 with graphite)."], "members": [{"member": "Ru(0001)", "note": "None up to 923 K in RPBE. Perhaps lower in rev-vdW-DF2, r²SCAN+rVV10 and optB88-vdW. The precursor's carbon has no sink in the model's main runs, so any that stays shuts the face, and limits the growth by assumption. A lack of deposition by the precursor alone, or a window's upper end, is therefore no sign that it's stable. In the other limit, if its carbon can also become graphite with no barrier, which may be too easy, the precursor alone first goes on depositing at 175 °C in rev-vdW-DF2. Only bare C atoms and chains become graphite, so any other fragments can jam the face, and delay that by over 100 K.", "rev-vdW-DF2": 323.0, "r²SCAN+rVV10": 323.0, "optB88-vdW": 323.0}, {"member": "Ru(10-11)", "note": "Perhaps lower in rev-vdW-DF2, r²SCAN+rVV10, optB88-vdW and RPBE. As the precursor lands, a ligand already lets go of much of its hold on the metal, so its binding includes that, and its first barriers aren't those of the whole molecule. Whether a search finds such a form is partly chance, and can make similar precursors' binding differ by over 2 eV. The precursor's carbon has no sink in the model's main runs, so any that stays shuts the face, and limits the growth by assumption. A lack of deposition by the precursor alone, or a window's upper end, is therefore no sign that it's stable. In the other limit, if its carbon can also become graphite with no barrier, which may be too easy, the precursor alone first goes on depositing at 150 °C in rev-vdW-DF2. Only bare C atoms and chains become graphite, so any other fragments can jam the face, and delay that by over 100 K. Near or below the simulated amounts of O*, DFT's layers rebuild the face or react, so their saturation is unsure, and a real face may go on reacting.", "rev-vdW-DF2": 323.0, "r²SCAN+rVV10": 323.0, "optB88-vdW": 323.0, "RPBE": 323.0}, {"member": "Ru(10-15)", "note": "Perhaps lower in rev-vdW-DF2, r²SCAN+rVV10, optB88-vdW and RPBE. In the model all sites are alike, and each fragment and top has the best place that was found, so on this face every site can act as the step's edge, and the terraces have no paths of their own. The precursor's carbon has no sink in the model's main runs, so any that stays shuts the face, and limits the growth by assumption. A lack of deposition by the precursor alone, or a window's upper end, is therefore no sign that it's stable. In the other limit, if its carbon can also become graphite with no barrier, which may be too easy, the precursor alone first goes on depositing at 250 °C in rev-vdW-DF2. Only bare C atoms and chains become graphite, so any other fragments can jam the face, and delay that by over 100 K. Near or below the simulated amounts of O*, DFT's layers rebuild the face or react, so their saturation is unsure, and a real face may go on reacting.", "rev-vdW-DF2": 323.0, "r²SCAN+rVV10": 323.0, "optB88-vdW": 323.0, "RPBE": 323.0}], "agreement": {"margin": 25.0, "all methods but RPBE": {"on_each_member's_sign": {"agree": 3, "disagree": 0}, "on_each_pair's_order": {"agree": 0, "disagree": 0, "too_close_to_tell": 3}}, "all methods": {"on_each_member's_sign": {"agree": 3, "disagree": 0}, "on_each_pair's_order": {"agree": 0, "disagree": 0, "too_close_to_tell": 3}}, "r²SCAN+rVV10 against rev-vdW-DF2": {"on_each_member's_sign": {"agree": 3, "disagree": 0}, "on_each_pair's_order": {"agree": 0, "disagree": 0, "too_close_to_tell": 3}, "mean_difference": 0.0, "mean_absolute_difference_as_percent_of_the_mean_size": 0.0, "mean_absolute_difference_in_changes_between_members_as_percent_of_their_mean_size": null}, "optB88-vdW against rev-vdW-DF2": {"on_each_member's_sign": {"agree": 3, "disagree": 0}, "on_each_pair's_order": {"agree": 0, "disagree": 0, "too_close_to_tell": 3}, "mean_difference": 0.0, "mean_absolute_difference_as_percent_of_the_mean_size": 0.0, "mean_absolute_difference_in_changes_between_members_as_percent_of_their_mean_size": null}, "RPBE against rev-vdW-DF2": {"on_each_member's_sign": {"agree": 2, "disagree": 0}, "on_each_pair's_order": {"agree": 0, "disagree": 0, "too_close_to_tell": 1}, "mean_difference": 0.0, "mean_absolute_difference_as_percent_of_the_mean_size": 0.0, "mean_absolute_difference_in_changes_between_members_as_percent_of_their_mean_size": null}}}, {"quantity": "the lowest temperature at which the precursor by itself goes on depositing if its carbon can also become graphite with no barrier, in K", "methods_and_checks": ["Our own mean-field simulations of thermal ALD on one face of the film, every 25 °C from 50 to 650 °C, with rate constants from plane-wave DFT: rev-vdW-DF2's structures and vibrations, and each functional's single points. Doses are 10 Pa of the precursor for 2 s and 100 Pa of each co-reactant for 10 s. optB88-vdW is close kin to rev-vdW-DF2, and RPBE has no dispersion, which can give a molecule a false barrier to landing. The model has only the film's own surface and buries free carbon only where a quantity says so, so it can miss the decomposition that ends a real window. It assumes that by-products never return, so that an uphill cycle can run, that a dose of Si or B limits itself, and that just one layer of a compound film can react in a cycle, and mixes freely. It also assumes that H and a co-reactant's own species don't crowd the precursor's, though in DFT's layers they do. Many windows rest on that, so a note gives rev-vdW-DF2's value with shared crowding where it differs. Each cycle has its own list of steps, whose choice can change a carbon-bearing precursor's growth hundreds of times, and decide whether there is any. A full layer can jam, since a step's products need their whole size in it, which can give a false lack of growth. Growth can be very sensitive to those sizes: making one residue 7% smaller cut one cycle's a hundredfold, and giving fragments that differ only in H their own sizes, in place of one, moved some onsets by over 200 K, in several functionals alike. Growth counts as the film's where it's near its composition, the precursor doesn't go on depositing with its residues, and no one foreign solid stays favoured, with over one atom a nm² of its foreign elements on the face, through all the doses (in unlimited growth, the precursor's) of the last cycle, or of most of the last ones where they swing. One usually is after some dose, so a real film may be impure. Growth doesn't count as self-limited where a longer dose of the precursor, or of a co-reactant with Al or Zn, was found to raise the deposit steeply, to several layers. All four functionals put every checked deposition from a halide, a carbonyl or RuO4 too far uphill, by about half of its enthalpy's mean size, so a lack of growth, or etching, may be false even where they agree. This model missed our pass mark against published processes (70% of each outcome right, and temperatures within 50 K, better than guessing their median and 75% in order). So did an earlier version, whose cases guided its changes. It ran at its own doses, on flat faces, and is fitted to no case, but wasn't built blind to any. Growth counted, self-limited or not, at any temperature that the paper tried, unless one foreign solid stayed favoured. The figures are rev-vdW-DF2's. Its new cases are too few for a pass. Of 6 processes that grew the metal, it grew it in 3, but all of those are just old cases with one more dose. In 6 that grew an oxide or a nitride, it grew no metal, but nothing else either. For 7 precursors, its temperatures of decomposition were a mean 219 K from the published ones (42% of the absolute temperature; +162 K with its sign), or 120 K (23%; +40 K) if their carbon can become graphite, against 85 K for guessing their median. Many of the published ones are only upper bounds, and one is disputed. On the old cases, which are no test of the changes, it grew the metal in 19 of the 24 that did (RPBE in 4, and rev-vdW-DF2 in 2 if every adsorbate crowds every other), and wrongly in 3 of the 11 that didn't. It was off by 78 K (16%; +58 K) in 18 lowest reported temperatures of growth, against 47 K for guessing, and by 267 K (50%; +255 K) in 8 of decomposition, or 126 K (24%; +37 K) with graphite, against 86 K. Temperatures outside 50 to 650 °C count as those ends, and without graphite 9 of the 15 precursors didn't decompose below 650 °C. Most of the processes that grew the metal burn the ligands of Ru, Rh or Ir, and none confirms the model's growth from a chloride, or of a silicide or an aluminide. The model also missed our pass mark on published processes for Co, Cu, Ni, Pt, W and four nitrides, with no silicide or aluminide among them. They were listed beforehand, but the model was then changed after runs on closely related cycles, and a few weren't calculated. In rev-vdW-DF2 it grew the metal in 13 of 15 that did (7 if every adsorbate crowds every other, and 4 in RPBE), though two of those were only a Cu precursor's own decomposition. The count stayed at 13 until more of nitrogen's steps were added, which made it 14, but that came after these results had been seen, so the gain is no test. It grew the metal in just 2 of 12 more that had been set aside as poorer tests. It grew a conducting nitride in 2 of 10 that did, and only from 450 °C. Of 28 that gave an oxide, another nitride or nothing, it wrongly grew the conductor in 11 (4 with that crowding), and nothing in 14. With O₂ or O₃ as the only co-reactant, all 12 processes of Co, Cu, Ni and W really gave oxides, but it gave the metal in 7. It was off by a mean 122 K (23% of the absolute temperature; +89 K with its sign) in 11 lowest reported temperatures of growth, most of all on the nitrides, against 79 K for guessing their median. In 11 temperatures of decomposition, many only bounds and none on Cu or Ni, it was off by 264 K (51%; +264 K), or 135 K (26%; +84 K) with graphite, against 66 K. Those figures count as 650 °C the 2 that didn't grow below that, and the 7 that didn't decompose (1 with graphite)."], "members": [{"member": "Ru(0001)", "note": "No temperature can be given in RPBE. The precursor's carbon has no sink in the model's main runs, so any that stays shuts the face, and limits the growth by assumption. A lack of deposition by the precursor alone, or a window's upper end, is therefore no sign that it's stable. In the other limit, if its carbon can also become graphite with no barrier, which may be too easy, the precursor alone first goes on depositing at 175 °C in rev-vdW-DF2. Only bare C atoms and chains become graphite, so any other fragments can jam the face, and delay that by over 100 K.", "rev-vdW-DF2": 448.0, "r²SCAN+rVV10": 473.0, "optB88-vdW": 423.0}, {"member": "Ru(10-11)", "note": "No temperature can be given in RPBE. With shared crowding, 398 K. As the precursor lands, a ligand already lets go of much of its hold on the metal, so its binding includes that, and its first barriers aren't those of the whole molecule. Whether a search finds such a form is partly chance, and can make similar precursors' binding differ by over 2 eV. The precursor's carbon has no sink in the model's main runs, so any that stays shuts the face, and limits the growth by assumption. A lack of deposition by the precursor alone, or a window's upper end, is therefore no sign that it's stable. In the other limit, if its carbon can also become graphite with no barrier, which may be too easy, the precursor alone first goes on depositing at 150 °C in rev-vdW-DF2. Only bare C atoms and chains become graphite, so any other fragments can jam the face, and delay that by over 100 K. Near or below the simulated amounts of O*, DFT's layers rebuild the face or react, so their saturation is unsure, and a real face may go on reacting.", "rev-vdW-DF2": 423.0, "r²SCAN+rVV10": 448.0, "optB88-vdW": 423.0}, {"member": "Ru(10-15)", "note": "No temperature can be given in RPBE. With shared crowding, 548 K. In the model all sites are alike, and each fragment and top has the best place that was found, so on this face every site can act as the step's edge, and the terraces have no paths of their own. The precursor's carbon has no sink in the model's main runs, so any that stays shuts the face, and limits the growth by assumption. A lack of deposition by the precursor alone, or a window's upper end, is therefore no sign that it's stable. In the other limit, if its carbon can also become graphite with no barrier, which may be too easy, the precursor alone first goes on depositing at 250 °C in rev-vdW-DF2. Only bare C atoms and chains become graphite, so any other fragments can jam the face, and delay that by over 100 K. Near or below the simulated amounts of O*, DFT's layers rebuild the face or react, so their saturation is unsure, and a real face may go on reacting.", "rev-vdW-DF2": 523.0, "r²SCAN+rVV10": 548.0, "optB88-vdW": 523.0}], "agreement": {"margin": 25.0, "all methods": {"on_each_member's_sign": {"agree": 3, "disagree": 0}, "on_each_pair's_order": {"agree": 2, "disagree": 0, "too_close_to_tell": 1}}, "r²SCAN+rVV10 against rev-vdW-DF2": {"on_each_member's_sign": {"agree": 3, "disagree": 0}, "on_each_pair's_order": {"agree": 2, "disagree": 0, "too_close_to_tell": 1}, "mean_difference": 25.0, "mean_absolute_difference_as_percent_of_the_mean_size": 5.4, "mean_absolute_difference_in_changes_between_members_as_percent_of_their_mean_size": 0.0}, "optB88-vdW against rev-vdW-DF2": {"on_each_member's_sign": {"agree": 3, "disagree": 0}, "on_each_pair's_order": {"agree": 2, "disagree": 0, "too_close_to_tell": 1}, "mean_difference": -8.33, "mean_absolute_difference_as_percent_of_the_mean_size": 1.8, "mean_absolute_difference_in_changes_between_members_as_percent_of_their_mean_size": 25.0}}}, {"quantity": "the width of the film's window of self-limited growth up to 400 °C, in K (25 for each temperature in it)", "methods_and_checks": ["Our own mean-field simulations of thermal ALD on one face of the film, every 25 °C from 50 to 650 °C, with rate constants from plane-wave DFT: rev-vdW-DF2's structures and vibrations, and each functional's single points. Doses are 10 Pa of the precursor for 2 s and 100 Pa of each co-reactant for 10 s. optB88-vdW is close kin to rev-vdW-DF2, and RPBE has no dispersion, which can give a molecule a false barrier to landing. The model has only the film's own surface and buries free carbon only where a quantity says so, so it can miss the decomposition that ends a real window. It assumes that by-products never return, so that an uphill cycle can run, that a dose of Si or B limits itself, and that just one layer of a compound film can react in a cycle, and mixes freely. It also assumes that H and a co-reactant's own species don't crowd the precursor's, though in DFT's layers they do. Many windows rest on that, so a note gives rev-vdW-DF2's value with shared crowding where it differs. Each cycle has its own list of steps, whose choice can change a carbon-bearing precursor's growth hundreds of times, and decide whether there is any. A full layer can jam, since a step's products need their whole size in it, which can give a false lack of growth. Growth can be very sensitive to those sizes: making one residue 7% smaller cut one cycle's a hundredfold, and giving fragments that differ only in H their own sizes, in place of one, moved some onsets by over 200 K, in several functionals alike. Growth counts as the film's where it's near its composition, the precursor doesn't go on depositing with its residues, and no one foreign solid stays favoured, with over one atom a nm² of its foreign elements on the face, through all the doses (in unlimited growth, the precursor's) of the last cycle, or of most of the last ones where they swing. One usually is after some dose, so a real film may be impure. Growth doesn't count as self-limited where a longer dose of the precursor, or of a co-reactant with Al or Zn, was found to raise the deposit steeply, to several layers. All four functionals put every checked deposition from a halide, a carbonyl or RuO4 too far uphill, by about half of its enthalpy's mean size, so a lack of growth, or etching, may be false even where they agree. This model missed our pass mark against published processes (70% of each outcome right, and temperatures within 50 K, better than guessing their median and 75% in order). So did an earlier version, whose cases guided its changes. It ran at its own doses, on flat faces, and is fitted to no case, but wasn't built blind to any. Growth counted, self-limited or not, at any temperature that the paper tried, unless one foreign solid stayed favoured. The figures are rev-vdW-DF2's. Its new cases are too few for a pass. Of 6 processes that grew the metal, it grew it in 3, but all of those are just old cases with one more dose. In 6 that grew an oxide or a nitride, it grew no metal, but nothing else either. For 7 precursors, its temperatures of decomposition were a mean 219 K from the published ones (42% of the absolute temperature; +162 K with its sign), or 120 K (23%; +40 K) if their carbon can become graphite, against 85 K for guessing their median. Many of the published ones are only upper bounds, and one is disputed. On the old cases, which are no test of the changes, it grew the metal in 19 of the 24 that did (RPBE in 4, and rev-vdW-DF2 in 2 if every adsorbate crowds every other), and wrongly in 3 of the 11 that didn't. It was off by 78 K (16%; +58 K) in 18 lowest reported temperatures of growth, against 47 K for guessing, and by 267 K (50%; +255 K) in 8 of decomposition, or 126 K (24%; +37 K) with graphite, against 86 K. Temperatures outside 50 to 650 °C count as those ends, and without graphite 9 of the 15 precursors didn't decompose below 650 °C. Most of the processes that grew the metal burn the ligands of Ru, Rh or Ir, and none confirms the model's growth from a chloride, or of a silicide or an aluminide. The model also missed our pass mark on published processes for Co, Cu, Ni, Pt, W and four nitrides, with no silicide or aluminide among them. They were listed beforehand, but the model was then changed after runs on closely related cycles, and a few weren't calculated. In rev-vdW-DF2 it grew the metal in 13 of 15 that did (7 if every adsorbate crowds every other, and 4 in RPBE), though two of those were only a Cu precursor's own decomposition. The count stayed at 13 until more of nitrogen's steps were added, which made it 14, but that came after these results had been seen, so the gain is no test. It grew the metal in just 2 of 12 more that had been set aside as poorer tests. It grew a conducting nitride in 2 of 10 that did, and only from 450 °C. Of 28 that gave an oxide, another nitride or nothing, it wrongly grew the conductor in 11 (4 with that crowding), and nothing in 14. With O₂ or O₃ as the only co-reactant, all 12 processes of Co, Cu, Ni and W really gave oxides, but it gave the metal in 7. It was off by a mean 122 K (23% of the absolute temperature; +89 K with its sign) in 11 lowest reported temperatures of growth, most of all on the nitrides, against 79 K for guessing their median. In 11 temperatures of decomposition, many only bounds and none on Cu or Ni, it was off by 264 K (51%; +264 K), or 135 K (26%; +84 K) with graphite, against 66 K. Those figures count as 650 °C the 2 that didn't grow below that, and the 7 that didn't decompose (1 with graphite)."], "members": [{"member": "Ru(0001)", "note": "With shared crowding, 0 K. The precursor's own deposition leaves 100 K of rev-vdW-DF2's window if its carbon can also become graphite with no barrier. At 250 °C rev-vdW-DF2 favours solid C after Ru(acac)2(CO)2, by 0.85 eV an atom; and RuO2 after O3, by 0.84 eV an atom. The model keeps such atoms on top, for another dose to remove, so a real film may be less pure, or that solid. The precursor's carbon has no sink in the model's main runs, so any that stays shuts the face, and limits the growth by assumption. A lack of deposition by the precursor alone, or a window's upper end, is therefore no sign that it's stable. In the other limit, if its carbon can also become graphite with no barrier, which may be too easy, the precursor alone first goes on depositing at 175 °C in rev-vdW-DF2. Only bare C atoms and chains become graphite, so any other fragments can jam the face, and delay that by over 100 K. Up to 400 °C the film is etched as RuO4 in only some functionals (350 to 400 °C in RPBE), so that may be their error.", "rev-vdW-DF2": 325.0, "r²SCAN+rVV10": 275.0, "optB88-vdW": 275.0, "RPBE": 0.0}, {"member": "Ru(10-11)", "note": "With shared crowding, 0 K. The precursor's own deposition leaves 0 K of rev-vdW-DF2's window if its carbon can also become graphite with no barrier. At 275 °C rev-vdW-DF2 favours solid C after Ru(acac)2(CO)2, by 0.64 eV an atom; and RuO2 after O3, by 0.73 eV an atom. The model keeps such atoms on top, for another dose to remove, so a real film may be less pure, or that solid. As the precursor lands, a ligand already lets go of much of its hold on the metal, so its binding includes that, and its first barriers aren't those of the whole molecule. Whether a search finds such a form is partly chance, and can make similar precursors' binding differ by over 2 eV. The precursor's carbon has no sink in the model's main runs, so any that stays shuts the face, and limits the growth by assumption. A lack of deposition by the precursor alone, or a window's upper end, is therefore no sign that it's stable. In the other limit, if its carbon can also become graphite with no barrier, which may be too easy, the precursor alone first goes on depositing at 150 °C in rev-vdW-DF2. Only bare C atoms and chains become graphite, so any other fragments can jam the face, and delay that by over 100 K. RuO3 leaves as fast as its vapour pressure in the model allows at 650 °C in r²SCAN+rVV10. That rate is an upper bound, and the pressure can be several powers of ten off, so any etching, onset or end of growth there is unsure. Up to 400 °C the film is etched as RuO4 in only some functionals (325 to 400 °C in RPBE), so that may be their error. Near or below the simulated amounts of O*, DFT's layers rebuild the face or react, so their saturation is unsure, and a real face may go on reacting.", "rev-vdW-DF2": 275.0, "r²SCAN+rVV10": 275.0, "optB88-vdW": 275.0, "RPBE": 0.0}, {"member": "Ru(10-15)", "note": "With shared crowding, 0 K. The precursor's own deposition leaves 50 K of rev-vdW-DF2's window if its carbon can also become graphite with no barrier. At 325 °C rev-vdW-DF2 favours solid C after Ru(acac)2(CO)2, by 0.51 eV an atom; and RuO2 after O3, by 0.66 eV an atom. The model keeps such atoms on top, for another dose to remove, so a real film may be less pure, or that solid. In the model all sites are alike, and each fragment and top has the best place that was found, so on this face every site can act as the step's edge, and the terraces have no paths of their own. The precursor's carbon has no sink in the model's main runs, so any that stays shuts the face, and limits the growth by assumption. A lack of deposition by the precursor alone, or a window's upper end, is therefore no sign that it's stable. In the other limit, if its carbon can also become graphite with no barrier, which may be too easy, the precursor alone first goes on depositing at 250 °C in rev-vdW-DF2. Only bare C atoms and chains become graphite, so any other fragments can jam the face, and delay that by over 100 K. RuO2 or RuO3 leaves as fast as its vapour pressure in the model allows at 550 to 650 °C in rev-vdW-DF2; 600 to 650 °C in r²SCAN+rVV10; 525 to 650 °C in optB88-vdW; 400 to 600 °C in RPBE. That rate is an upper bound, and the pressure can be several powers of ten off, so any etching, onset or end of growth there is unsure. Up to 400 °C the film is etched as RuO4 in only some functionals (250 to 400 °C in RPBE), so that may be their error. Near or below the simulated amounts of O*, DFT's layers rebuild the face or react, so their saturation is unsure, and a real face may go on reacting.", "rev-vdW-DF2": 200.0, "r²SCAN+rVV10": 250.0, "optB88-vdW": 200.0, "RPBE": 25.0}], "agreement": {"margin": 25.0, "all methods but RPBE": {"on_each_member's_sign": {"agree": 3, "disagree": 0}, "on_each_pair's_order": {"agree": 0, "disagree": 0, "too_close_to_tell": 3}}, "all methods": {"on_each_member's_sign": {"agree": 0, "disagree": 0, "too_close_to_tell": 3}, "on_each_pair's_order": {"agree": 0, "disagree": 0, "too_close_to_tell": 3}}, "r²SCAN+rVV10 against rev-vdW-DF2": {"on_each_member's_sign": {"agree": 3, "disagree": 0}, "on_each_pair's_order": {"agree": 0, "disagree": 0, "too_close_to_tell": 3}, "mean_difference": 0.0, "mean_absolute_difference_as_percent_of_the_mean_size": 12.5, "mean_absolute_difference_in_changes_between_members_as_percent_of_their_mean_size": 80.0}, "optB88-vdW against rev-vdW-DF2": {"on_each_member's_sign": {"agree": 3, "disagree": 0}, "on_each_pair's_order": {"agree": 2, "disagree": 0, "too_close_to_tell": 1}, "mean_difference": -16.7, "mean_absolute_difference_as_percent_of_the_mean_size": 6.2, "mean_absolute_difference_in_changes_between_members_as_percent_of_their_mean_size": 40.0}, "RPBE against rev-vdW-DF2": {"on_each_member's_sign": {"agree": 0, "disagree": 0, "too_close_to_tell": 3}, "on_each_pair's_order": {"agree": 0, "disagree": 0, "too_close_to_tell": 3}, "mean_difference": -258.0, "mean_absolute_difference_as_percent_of_the_mean_size": 96.9, "mean_absolute_difference_in_changes_between_members_as_percent_of_their_mean_size": 120.0}}}]}